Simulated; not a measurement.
{"formula": "Sc6Pt2Ga", "space_group": "Immm", "property": "orbital make-up of the electronic states", "method": {"name": "r²SCAN, with Löwdin's projections of the states", "program": "our DFT code", "known_error": "In our tests on 61 crystals, our DFT code and VASP agreed within 0.05 eV on a centre and 1 point on a share nine times in ten, but another choice of orbitals often changes a share by 10 to 60% of itself, and typically moves a centre by 0.1 eV, or by 0.3 for an early metal's d and 0.7 for a metal's p."}, "notes": ["Our DFT code projects the states on free atoms' orbitals, made orthogonal by Löwdin's method, and our own script averages over energy, so counts and shares are approximate.", "A shell's centre is the mean energy of the middle 80% of its filled states, over all its element's atoms, and its marks are the means around their 10% and 90% points. Its count includes its share of the bonds, so a formally empty shell has one too.", "Energies are from the Fermi level, and states are counted down to −12 eV, or −17 for Sc 3d, Ga 4s and Ga 4p. A shell may have gaps between its marks, so its centre is a mean and needn't be a level. Weight in a distant band can pull a mark far out, and the centre too.", "Densities of states are of both spins, and are converged to about 5%, except beside narrow peaks and in dips. Those at the Fermi level are averaged over about 0.1 eV, so beside a steep edge they take in its tail.", "The rest of the states lies in shells that aren't named, such as most elements' outer s, or in no orbital, as between the atoms. Most metals' empty p shells aren't projected on, so their neighbours' counts and shares take in part of that weight.", "The d shell of Sc is wide enough to take in part of the neighbours' states, so its weight in the filled states and at the Fermi level can be too high.", "These states are calculated without spin–orbit coupling, which would split Pt 5d."], "structure": {"cell": {"a": 8.869, "b": 8.876, "c": 9.599}, "sites": [["Sc", "8l", 0, 0.3002, 0.2379], ["Sc", "8m", 0.2098, 0, 0.1687], ["Sc", "8n", 0.284, 0.3182, 0], ["Pt", "4g", 0, 0.1601, 0], ["Pt", "4i", 0, 0, 0.3586], ["Ga", "2b", 0, 0.5, 0.5], ["Ga", "2d", 0.5, 0, 0.5]], "relaxed_in": "r²SCAN", "starting_structure": "a guess, made by putting other elements into a known structure and scaling its cell"}, "values": {"filled_shells": {"Sc 3d": {"electrons_per_atom": 1.8, "centre_eV": -1.65, "lower_mark_eV": -4.7, "upper_mark_eV": -0.2}, "Pt 5d": {"electrons_per_atom": 8.9, "centre_eV": -4.15, "lower_mark_eV": -5.0, "upper_mark_eV": -2.9}, "Ga 4s": {"electrons_per_atom": 1.3, "centre_eV": -6.39, "lower_mark_eV": -7.5, "upper_mark_eV": -3.3}, "Ga 4p": {"electrons_per_atom": 2.9, "centre_eV": -2.02, "lower_mark_eV": -4.2, "upper_mark_eV": -0.7}}, "states_at_the_fermi_level_per_eV_per_atom": 0.78, "mean_states_per_eV_per_atom_in_ranges_from_the_fermi_level": {"−1.5 to 0 eV": 0.75, "−0.3 to 0 eV": 0.92, "0 to 0.3 eV": 0.61, "0 to 1.5 eV": 1.21}, "shares_at_the_fermi_level_percent": {"Sc 3d": 76, "Pt 5d": 3, "Ga 4p": 2, "the rest": 19}, "states_at_the_fermi_level_per_eV_per_atom_of_its_element": {"Sc 3d": 0.89, "Pt 5d": 0.1, "Ga 4s": 0.008, "Ga 4p": 0.16}}, "ground_state": {"method": "r²SCAN", "program": "our DFT code", "energy_above_hull_meV_per_atom": 70, "magnetic_order": "none"}, "notes_on_the_results": {"notes": ["Within 1.5 eV of the Fermi level the density of states, per eV and atom and averaged over about 0.1 eV, is highest (1.64) at +1.05 eV. Within 1.5 eV of the Fermi level it is lowest (0.36) at the lower end of that range."]}, "run_times": {"this_property": ["Our DFT code, r²SCAN single point with density of states (18 atoms, 6×6×6 k-mesh, 11×11×11 k-mesh for the density of states): 64 s on 16 vCPUs (AMD EPYC)."]}}